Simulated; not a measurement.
{"material": "P-4m2 AlInP₂(112) [zincblende (110)] on R-3m AgScO₂(0001)", "family": "junctions of semiconductors and insulators", "design": {"substrate": "AgScO2", "film": "AlInP2", "fit": 1}, "method": "One abrupt interface between two stoichiometric slabs in vacuum, at 0 K, with the film strained to the substrate. Indices are on the axes of each space group's standard setting. Each crystal was relaxed beforehand in r²SCAN+rVV10 in VASP. The learned potential PET-MAD ranked its faces and endings, and with D3 chose the arrangement, and but for magnetic metals and some other magnets set the film's thinning and inner displacements and each slab's far face, which DFT holds as they are. r²SCAN+rVV10 in our DFT code (PAW, 480 eV, dipole correction) relaxed up to 6 Å on each side of the interface, and the same atoms of each slab alone, for up to three pairs of endings. The values are those of the pair with the highest work of separation less the cost of its two cuts, which is the potential's less what the bare slabs gain in DFT. Band edges are those of the unstrained bulk crystals in HSE06, plus any spin–orbit shift from r²SCAN in VASP, lined up by the atoms' potentials in each slab's middle, and followed to the interface along any field there.", "check_against_measurements": {"summary": "The valence offsets were compared with published measurements on 103 pairs, whatever face was measured, and the conduction offsets on 40, many of them derived from measured gaps. They were 0.91 and 0.93 eV off (root mean square). Half of the valence offsets were within 0.38 eV, but 19 missed by over 1 eV, and the worst by 3.9 eV. Sorted afterwards, those with a face that is said to be made neutral by a partly filled plane, or with a warning of a field, did no better than predicting no change, and those with a gap of over 6 eV were about 1.2 eV off. The work and the dipole are unchecked. About a fifth of the library was added after this comparison: most of its magnets, ordered alloys and semimetals, every crystal of over 24 atoms, and those with Pr, Nd or a noble gas.", "properties": {"valence offset": {"bar": "missed, with a mean error in a change of 0.92 eV, against a bar of 0.35 and 1.76 for predicting no change", "least_change_taken_as_resolved": "0.95 eV"}, "conduction offset": {"bar": "missed, with a mean error in a change of 0.70 eV, against a bar of 0.35 and 1.42 for predicting no change", "least_change_taken_as_resolved": "0.95 eV"}}}, "known_limit": "Our DFT code often warns that a k-mesh, which is shifted off Γ, lacks the crystal's symmetry. For 107 bulk crystals with that warning, the HSE06 gaps were within 0.1 eV of VASP's. Its effect on the slabs is untested.", "warnings": ["AlInP₂ is a small ordered cell, which stands for a crystal whose mixed atoms are usually disordered. Its gap and band edges may differ from a random one's by a few tenths of an eV.", "Nothing tests how far the two crystals would react in time, or whether this interface could be grown. Other faces, endings or oxygen contents can give very different values."], "caution": "Some of these results are doubtful; see the notes after them.", "substrate": {"formula": "AgScO2", "space_group": "R-3m", "lattice_lengths_A": [3.199, 3.199, 18.572], "face": "(0001)", "cells_in_the_ending": 2, "outer_planes_before_relaxing": "Ag, O₂ at 2.1 Å", "on_the_relaxed_bare_face": "each element's outermost atom lies at a depth of 0.0 Å for Ag, 1.4 Å for O and 2.4 Å for Sc", "hse06_gap_eV": 3.52, "r2scan_rvv10_gap_without_spin_orbit_coupling_eV": 2.52, "spin_orbit_coupling_included": true, "bare_ionisation_energy_eV": 4.56, "bare_electron_affinity_eV": 1.04}, "film": {"formula": "AlInP2", "space_group": "P-4m2", "lattice_lengths_A": [4.0, 4.0, 5.688], "face": "(112)", "cells_in_the_ending": 1, "outer_planes_before_relaxing": "AlInP₂, AlInP₂ at 2.1 Å", "on_the_relaxed_bare_face": "each element's outermost atom lies at a depth of 0.0 Å for P, 0.7 Å for In and 0.7 Å for Al", "note": "The lattice lengths are the unstrained crystal's, and the bare levels the strained film's.", "hse06_gap_eV": 2.19, "r2scan_rvv10_gap_without_spin_orbit_coupling_eV": 1.84, "spin_orbit_coupling_included": true, "bare_ionisation_energy_eV": 5.81, "bare_electron_affinity_eV": 3.62}, "fit": "2 cells of AlInP₂(112) on 10 of AgScO₂(0001), with [1-10] along [1-100], in 88.6 Å² and 192 atoms; the film is strained by −0.3% and −2.0% in the plane and +1.1% along its normal", "values": {"valence_offset_eV": 1.14, "conduction_offset_eV": -0.2, "work_of_separation_J_per_m2": 1.68, "shortest_distance_across_A": 1.8, "interface_dipole_eV": 2.39, "alignment": "straddling (type I), with the lower conduction edge in AlInP₂ and the higher valence edge in AlInP₂"}, "standard_errors": {}, "definitions": {"valence_offset_eV": "The film's valence edge less the substrate's.", "conduction_offset_eV": "The film's conduction edge less the substrate's.", "work_of_separation_J_per_m2": "The energy to part the interface into two relaxed slabs, with the film still strained.", "shortest_distance_across_A": "The shortest distance between an atom of the substrate and one of the film.", "interface_dipole_eV": "How far joining raises the film's levels against the substrate's, from where a common vacuum level puts them."}, "search": ["the learned potential PET-MAD, with D3's dispersion, relaxed 32 placings, and has a work of separation of 1.70 J/m² for this one", "AgScO₂(0001) is made neutral by a partly filled outer plane, and ends, before relaxing and in 2 cells of its face, in Ag, O₂ at 2.1 Å", "AlInP₂ ends, before relaxing and in one cell of its face, in AlInP₂, AlInP₂ at 2.1 Å", "AlInP₂'s indices are on its ordered cell's axes, and its (112) is the (110) face of its parent zincblende"], "other_endings": [], "bonding": "shortest distance across 1.80 Å (Al–O, the film's atom first); contacts within 1.17 times their covalent radii and 0.7 Å of both atoms' shortest: Al–O 1.1 per nm² at 1.80 Å, In–O 2.3 per nm² at 2.30–2.32 Å, P–Ag 7.9 per nm² at 2.42–2.77 Å, In–Ag 2.3 per nm² at 2.81–2.83 Å, Al–Ag 2.3 per nm² at 3.00–3.07 Å", "structure": {"cell_A": [[-4.799, -2.771, 0.0], [7.998, -13.854, 0.0], [0.0, 0.0, 48.0]], "symbols": "Ag O O Sc Sc O O Ag Ag O O Sc Sc O O Ag Ag O O Sc Sc O O Ag Ag O O Sc Sc O O Ag Ag O O Sc Sc O O Ag Ag O O Sc Sc O O Ag Ag O O Sc Sc O O Ag Ag O O Sc Sc O O Ag Ag O O Sc Sc O O Ag Ag O O Sc Sc O O Ag Ag O O Sc Sc O O Ag Ag O O Sc Sc O O Ag Ag O O Sc Sc O O Ag Ag O O Sc Sc O O Ag Ag O O Sc Sc O O Ag P In Al P P In Al P P In Al P P In Al P P In Al P P In Al P P In Al P P In Al P P In Al P P In Al P P In Al P P In Al P P In Al P P In Al P P In Al P P In Al P P In Al P P In Al P", "substrate_atoms": 120, "positions_from_the_learned_potential_A": [[1.7, -11.94, 6.5], [3.19, -11.08, 7.97], [0.01, -11.07, 7.89], [4.78, -10.16, 8.91], [1.62, -10.14, 9.03], [1.57, -12.02, 10.0], [3.22, -9.22, 9.99], [3.2, -9.24, 12.05], [1.6, -12.01, 12.05], [3.2, -9.24, 14.12], [1.6, -12.01, 14.12], [4.8, -8.31, 15.14], [3.2, -11.08, 15.14], [1.6, -10.16, 16.17], [4.8, -10.16, 16.17], [4.8, -10.16, 18.24], [1.6, -10.16, 18.24], [4.69, -10.22, 20.34], [1.65, -10.15, 20.34], [1.51, -12.05, 21.24], [3.18, -9.21, 21.4], [3.18, -11.06, 22.76], [4.81, -8.34, 22.25], [5.17, -9.97, 24.2], [0.1, -9.17, 6.5], [1.59, -8.31, 7.97], [-1.59, -8.3, 7.89], [3.18, -7.39, 8.91], [0.02, -7.37, 9.03], [-0.03, -9.25, 10.0], [1.62, -6.45, 9.99], [1.6, -6.47, 12.05], [0.0, -9.24, 12.05], [1.6, -6.47, 14.12], [-0.0, -9.24, 14.12], [3.2, -5.54, 15.14], [1.6, -8.31, 15.14], [0.0, -7.39, 16.17], [3.2, -7.39, 16.17], [3.2, -7.39, 18.24], [0.0, -7.39, 18.24], [3.18, -7.45, 20.31], [0.03, -7.4, 20.3], [-0.02, -9.24, 21.26], [1.6, -6.42, 21.26], [1.56, -8.22, 22.54], [3.23, -5.59, 22.28], [3.44, -7.21, 23.97], [-1.5, -6.4, 6.5], [-0.01, -5.54, 7.97], [-3.19, -5.53, 7.89], [1.58, -4.62, 8.91], [-1.58, -4.6, 9.03], [-1.63, -6.48, 10.0], [0.02, -3.68, 9.99], [0.0, -3.69, 12.05], [-1.6, -6.47, 12.05], [-0.0, -3.69, 14.12], [-1.6, -6.47, 14.12], [1.6, -2.77, 15.14], [0.0, -5.54, 15.14], [-1.6, -4.62, 16.17], [1.6, -4.62, 16.17], [1.6, -4.62, 18.24], [-1.6, -4.62, 18.24], [1.67, -4.6, 20.28], [-1.59, -4.6, 20.3], [-1.57, -6.43, 21.39], [0.04, -3.67, 21.21], [0.07, -5.48, 22.32], [-3.2, -5.53, 22.27], [1.4, -4.65, 23.93], [-3.1, -3.63, 6.5], [-1.61, -2.77, 7.97], [3.21, -16.61, 7.89], [-0.02, -1.85, 8.91], [4.82, -15.68, 9.03], [-3.23, -3.71, 10.0], [6.42, -14.76, 9.99], [-1.6, -0.92, 12.05], [-3.2, -3.69, 12.05], [-1.6, -0.92, 14.12], [-3.2, -3.69, 14.12], [0.0, -0.0, 15.14], [-1.6, -2.77, 15.14], [-3.2, -1.85, 16.17], [0.0, -1.85, 16.17], [0.0, -1.85, 18.24], [-3.2, -1.85, 18.24], [0.03, -1.79, 20.28], [4.8, -15.66, 20.3], [-3.16, -3.68, 21.38], [-1.56, -0.94, 21.27], [-1.53, -2.74, 22.34], [3.17, -16.57, 22.29], [-0.18, -2.01, 23.92], [3.3, -14.71, 6.5], [4.79, -13.85, 7.97], [1.61, -13.84, 7.89], [6.38, -12.93, 8.91], [3.22, -12.91, 9.03], [3.17, -14.79, 10.0], [4.82, -11.99, 9.99], [4.8, -12.01, 12.05], [3.2, -14.78, 12.05], [4.8, -12.01, 14.12], [3.2, -14.78, 14.12], [6.4, -11.08, 15.14], [4.8, -13.85, 15.14], [3.2, -12.93, 16.17], [6.4, -12.93, 16.17], [6.4, -12.93, 18.24], [3.2, -12.93, 18.24], [6.33, -12.91, 20.31], [3.23, -12.88, 20.34], [3.18, -14.79, 21.27], [4.81, -12.04, 21.4], [4.87, -13.93, 22.53], [6.37, -11.06, 22.25], [6.68, -12.77, 23.99], [-3.34, -3.49, 41.5], [4.54, -14.95, 40.81], [-1.46, -4.63, 40.76], [-1.61, -6.88, 41.33], [0.1, -3.8, 39.25], [0.3, -1.29, 39.29], [2.27, -4.74, 39.24], [2.04, -7.09, 39.06], [-1.3, -6.9, 37.27], [-1.14, -4.38, 37.12], [4.86, -14.79, 37.13], [-3.41, -3.29, 37.09], [6.11, -14.15, 35.22], [2.29, -4.72, 35.13], [0.27, -1.26, 35.13], [0.03, -3.61, 35.03], [-3.3, -3.41, 33.2], [4.88, -14.75, 33.1], [-1.14, -4.37, 33.1], [-1.38, -6.72, 33.01], [0.1, -3.74, 31.17], [0.28, -1.23, 31.07], [2.26, -4.7, 31.08], [2.01, -7.06, 30.98], [-1.27, -6.86, 29.19], [-1.13, -4.35, 29.06], [4.87, -14.71, 29.01], [-3.37, -3.21, 29.01], [6.04, -14.15, 26.99], [2.36, -4.76, 27.08], [0.24, -1.13, 27.1], [0.12, -3.52, 27.01], [-3.4, -3.42, 25.14], [0.8, -7.9, 24.64], [-1.28, -4.34, 25.34], [-1.35, -6.63, 24.99], [0.66, -10.42, 41.5], [0.54, -8.02, 40.81], [2.54, -11.56, 40.76], [2.39, -13.8, 41.33], [4.1, -10.72, 39.25], [4.3, -8.21, 39.29], [6.27, -11.67, 39.24], [6.04, -14.02, 39.06], [2.7, -13.83, 37.27], [2.86, -11.31, 37.12], [0.87, -7.86, 37.13], [0.59, -10.22, 37.09], [2.11, -7.23, 35.22], [6.29, -11.64, 35.13], [4.27, -8.19, 35.13], [4.02, -10.54, 35.03], [0.7, -10.33, 33.2], [0.88, -7.82, 33.1], [2.86, -11.29, 33.1], [2.62, -13.65, 33.01], [4.1, -10.67, 31.17], [4.28, -8.16, 31.07], [6.26, -11.63, 31.08], [6.01, -13.98, 30.98], [2.71, -13.76, 29.21], [2.89, -11.25, 28.94], [0.89, -7.81, 29.0], [0.62, -10.17, 28.99], [2.07, -7.25, 26.97], [6.21, -11.63, 27.17], [4.25, -8.19, 27.08], [3.98, -10.52, 26.69], [0.7, -10.34, 25.24], [4.8, -14.78, 24.63], [2.74, -11.3, 24.49], [2.7, -13.54, 25.2]], "relaxed_positions_A": [[1.7, -11.94, 6.5], [3.19, -11.08, 7.97], [0.01, -11.07, 7.89], [4.78, -10.16, 8.91], [1.62, -10.14, 9.03], [1.57, -12.02, 10.0], [3.22, -9.22, 9.99], [3.2, -9.24, 12.05], [1.6, -12.01, 12.05], [3.2, -9.24, 14.12], [1.6, -12.01, 14.12], [4.8, -8.31, 15.14], [3.2, -11.08, 15.14], [1.6, -10.16, 16.17], [4.8, -10.16, 16.17], [4.8, -10.16, 18.24], [1.6, -10.16, 18.24], [4.68, -10.22, 20.33], [1.65, -10.14, 20.33], [1.51, -12.05, 21.23], [3.17, -9.21, 21.42], [3.15, -11.08, 22.73], [4.81, -8.35, 22.24], [5.14, -10.01, 24.28], [0.1, -9.17, 6.5], [1.59, -8.31, 7.97], [-1.59, -8.3, 7.89], [3.18, -7.39, 8.91], [0.02, -7.37, 9.03], [-0.03, -9.25, 10.0], [1.62, -6.45, 9.99], [1.6, -6.47, 12.05], [0.0, -9.24, 12.05], [1.6, -6.47, 14.12], [0.0, -9.24, 14.12], [3.2, -5.54, 15.14], [1.6, -8.31, 15.14], [0.0, -7.39, 16.17], [3.2, -7.39, 16.17], [3.2, -7.39, 18.24], [0.0, -7.39, 18.24], [3.18, -7.45, 20.31], [0.02, -7.4, 20.3], [-0.02, -9.24, 21.28], [1.6, -6.43, 21.26], [1.56, -8.22, 22.54], [3.22, -5.59, 22.29], [3.45, -7.23, 23.97], [-1.5, -6.4, 6.5], [-0.01, -5.54, 7.97], [-3.19, -5.53, 7.89], [1.58, -4.62, 8.91], [-1.58, -4.6, 9.03], [-1.63, -6.48, 10.0], [0.02, -3.68, 9.99], [0.0, -3.69, 12.05], [-1.6, -6.47, 12.05], [0.0, -3.69, 14.12], [-1.6, -6.47, 14.12], [1.6, -2.77, 15.14], [0.0, -5.54, 15.14], [-1.6, -4.62, 16.17], [1.6, -4.62, 16.17], [1.6, -4.62, 18.24], [-1.6, -4.62, 18.24], [1.66, -4.6, 20.28], [-1.6, -4.61, 20.3], [-1.58, -6.43, 21.42], [0.03, -3.68, 21.22], [0.07, -5.48, 22.33], [-3.21, -5.53, 22.28], [1.39, -4.68, 23.94], [-3.1, -3.63, 6.5], [-1.61, -2.77, 7.97], [3.21, -16.61, 7.89], [-0.02, -1.85, 8.91], [4.82, -15.68, 9.03], [-3.23, -3.71, 10.0], [6.42, -14.76, 9.99], [-1.6, -0.92, 12.05], [-3.2, -3.69, 12.05], [-1.6, -0.92, 14.12], [-3.2, -3.69, 14.12], [0.0, 0.0, 15.14], [-1.6, -2.77, 15.14], [-3.2, -1.85, 16.17], [0.0, -1.85, 16.17], [0.0, -1.85, 18.24], [-3.2, -1.85, 18.24], [0.03, -1.79, 20.28], [4.8, -15.67, 20.3], [-3.17, -3.68, 21.4], [-1.57, -0.93, 21.27], [-1.53, -2.74, 22.35], [3.17, -16.58, 22.31], [-0.2, -1.99, 23.91], [3.3, -14.71, 6.5], [4.79, -13.85, 7.97], [1.61, -13.84, 7.89], [6.38, -12.93, 8.91], [3.22, -12.91, 9.03], [3.17, -14.79, 10.0], [4.82, -11.99, 9.99], [4.8, -12.01, 12.05], [3.2, -14.78, 12.05], [4.8, -12.01, 14.12], [3.2, -14.78, 14.12], [6.4, -11.08, 15.14], [4.8, -13.85, 15.14], [3.2, -12.93, 16.17], [6.4, -12.93, 16.17], [6.4, -12.93, 18.24], [3.2, -12.93, 18.24], [6.34, -12.91, 20.31], [3.23, -12.89, 20.33], [3.18, -14.78, 21.3], [4.8, -12.04, 21.41], [4.87, -13.94, 22.54], [6.36, -11.05, 22.25], [6.63, -12.75, 24.0], [-3.31, -3.48, 41.56], [4.56, -14.94, 40.87], [-1.44, -4.63, 40.82], [-1.58, -6.87, 41.39], [0.13, -3.79, 39.31], [0.32, -1.28, 39.34], [2.29, -4.74, 39.3], [2.07, -7.09, 39.12], [-1.28, -6.89, 37.33], [-1.12, -4.38, 37.18], [4.89, -14.78, 37.19], [-3.39, -3.29, 37.15], [6.13, -14.15, 35.28], [2.31, -4.71, 35.19], [0.29, -1.25, 35.19], [0.05, -3.61, 35.09], [-3.27, -3.4, 33.26], [4.9, -14.75, 33.16], [-1.11, -4.36, 33.16], [-1.36, -6.71, 33.07], [0.12, -3.74, 31.23], [0.3, -1.23, 31.13], [2.28, -4.7, 31.14], [2.04, -7.05, 31.04], [-1.24, -6.86, 29.24], [-1.11, -4.35, 29.12], [4.9, -14.71, 29.06], [-3.34, -3.2, 29.06], [6.05, -14.14, 27.03], [2.38, -4.74, 27.13], [0.25, -1.13, 27.17], [0.13, -3.52, 27.07], [-3.4, -3.45, 25.17], [0.82, -7.89, 24.7], [-1.28, -4.36, 25.4], [-1.35, -6.63, 25.02], [0.69, -10.41, 41.56], [0.56, -8.02, 40.87], [2.56, -11.56, 40.82], [2.41, -13.8, 41.39], [4.13, -10.72, 39.31], [4.32, -8.21, 39.34], [6.29, -11.67, 39.3], [6.07, -14.01, 39.12], [2.72, -13.82, 37.33], [2.88, -11.31, 37.18], [0.89, -7.86, 37.19], [0.61, -10.21, 37.15], [2.13, -7.22, 35.28], [6.31, -11.64, 35.19], [4.29, -8.18, 35.19], [4.05, -10.53, 35.09], [0.73, -10.33, 33.26], [0.9, -7.82, 33.16], [2.89, -11.29, 33.16], [2.64, -13.64, 33.07], [4.12, -10.67, 31.23], [4.3, -8.16, 31.13], [6.28, -11.63, 31.14], [6.04, -13.98, 31.04], [2.73, -13.76, 29.25], [2.92, -11.25, 29.01], [0.92, -7.81, 29.06], [0.64, -10.16, 29.04], [2.09, -7.24, 27.01], [6.24, -11.61, 27.2], [4.28, -8.18, 27.13], [3.99, -10.51, 26.75], [0.73, -10.34, 25.25], [4.82, -14.82, 24.68], [2.74, -11.31, 24.47], [2.73, -13.54, 25.21]], "largest_force_eV_per_A": 0.029}, "notes_on_the_results": {"warnings": ["Alone, the slab of AgScO₂ has states deep in its gap, as a face that isn't fully reconstructed does. Its bare levels, the dipole and the work may therefore be far from a real surface's, and so may the line-up where the crystals hardly bond.", "The joined cell has rearranged, moving an atom of Ag in AgScO₂ by 2.2 Å, and another search could end elsewhere.", "Alone, the slab of AgScO₂ has rearranged, moving an atom of Ag by 1.8 Å, much as in the joined cell. Its bare levels are that slab's, and the work is measured against it."]}, "run_times": ["structure search with the learned potential PET-MAD and D3 (192 atoms): 449 s on 16 vCPUs (AMD EPYC).", "r²SCAN+rVV10 potentials and edges of a bulk crystal in our DFT code, 2 runs (4 atoms): 5 s each on 16 vCPUs (AMD EPYC).", "HSE06 band edges of a bulk crystal in our DFT code, 2 runs (4 atoms): 7 to 9 s each on 16 vCPUs (AMD EPYC).", "r²SCAN+rVV10 relaxation of a slab in our DFT code, 3 runs (72 to 192 atoms): 49 to 999 s each on 16 vCPUs (AMD EPYC, Intel Xeon).", "r²SCAN+rVV10 single point of a slab in our DFT code, 3 runs (72 to 192 atoms): 40 to 310 s each on 16 vCPUs (AMD EPYC, Intel Xeon)."]}